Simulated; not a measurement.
{"material": "amorphous Si₄₄Al₃₀Y₂₆ oxynitride with 23% N", "family": "silicate, aluminate and oxynitride glasses", "design": {"Al": 30, "Mg": 0, "Sr": 0, "La": 0, "Y": 26, "Sc": 0, "Ta": 0, "Ti": 0, "nitrogen": 23}, "nominal_atomic_percent": {"Si": 17.3, "Al": 11.8, "Y": 10.23, "O": 46.72, "N": 13.95}, "method": "One small cell of this glass, which a learned potential quenched from the melt. r²SCAN in the DFT code relaxed the atoms without spin, in a cell whose volume the potential had set, and HSE06 was run on the result. A gap lies between a cell's highest filled and lowest empty levels at Γ, so tail and defect states count. The formation energy is from the elements' crystals and O₂ and N₂ molecules, with no correction. The quench is many orders of magnitude faster than any real melt's, and the glass has no hydrogen or pores, so a deposited film may be denser or lighter. This composition may crystallise, unmix or lose nitrogen when it is really melted.", "check_against_measurements": "None of these values has been checked against measurements.", "atoms_in_the_cell": {"Al": 10, "N": 12, "O": 37, "Si": 14, "Y": 8}, "shows_crystalline_order": false, "formation_energy_ev_per_atom": -2.703, "r2scan_gap_ev": 3.528, "hse06_gap_ev": 4.407, "relaxation": {"converged": true, "steps": 7, "energy_change_ev": -0.1, "largest_force_left_ev_per_angstrom": 0.059}, "structure_from_the_learned_potential": {"cubic_cell_side_angstrom": 10.078, "positions_angstrom": {"Al": [[1.851, 6.832, 4.587], [2.354, 4.384, 2.913], [2.684, 2.485, 5.808], [1.186, 6.5, 9.814], [2.578, 5.391, 7.328], [9.365, 5.209, 3.958], [4.89, 8.4, 4.089], [0.418, 6.889, 2.068], [3.915, 7.884, 6.409], [0.545, 7.859, 7.225]], "N": [[7.098, 2.053, 9.788], [2.281, 2.764, 3.929], [5.369, 8.981, 5.734], [1.051, 5.631, 3.428], [5.7, 9.675, 0.293], [3.339, 9.309, 7.335], [5.945, 0.664, 7.712], [5.641, 1.638, 2.086], [0.124, 0.61, 3.554], [9.99, 9.459, 6.473], [6.761, 6.361, 6.427], [0.91, 1.848, 5.956]], "O": [[4.105, 1.574, 9.656], [4.171, 7.613, 9.608], [0.044, 8.596, 1.869], [3.984, 5.095, 3.022], [9.308, 0.63, 0.664], [9.071, 7.076, 7.508], [2.095, 6.792, 1.204], [1.372, 0.934, 8.464], [8.035, 2.473, 2.251], [1.79, 0.52, 1.291], [9.708, 3.266, 3.922], [2.665, 3.614, 1.277], [0.949, 8.255, 4.34], [4.148, 6.187, 6.976], [7.615, 2.023, 5.066], [6.322, 4.261, 1.22], [2.665, 3.701, 7.06], [5.564, 5.145, 8.886], [1.217, 7.946, 8.824], [3.56, 7.36, 4.666], [8.1, 4.563, 7.929], [4.581, 9.491, 2.782], [2.133, 5.263, 9.006], [7.605, 4.446, 3.855], [4.096, 1.481, 5.845], [9.733, 6.141, 0.531], [7.262, 9.27, 2.427], [8.723, 6.719, 2.98], [6.895, 7.768, 8.862], [5.565, 4.067, 6.358], [8.403, 8.702, 4.638], [1.693, 6.661, 6.412], [9.306, 5.355, 5.664], [6.262, 7.31, 3.73], [8.946, 1.317, 8.006], [9.87, 3.02, 9.775], [6.084, 6.923, 1.032]], "Si": [[7.707, 7.97, 3.322], [0.277, 0.087, 1.821], [0.732, 2.073, 4.293], [4.613, 0.175, 6.675], [8.322, 5.772, 6.839], [0.342, 0.877, 7.206], [9.957, 9.37, 4.726], [8.086, 2.874, 3.808], [6.696, 2.697, 1.317], [5.65, 1.004, 9.359], [8.873, 1.775, 9.66], [5.719, 8.021, 9.943], [5.901, 10.057, 1.95], [5.626, 5.425, 7.304]], "Y": [[2.756, 9.413, 9.45], [7.352, 8.676, 6.904], [7.628, 5.638, 10.003], [7.089, 2.59, 7.099], [3.43, 1.672, 2.219], [5.659, 5.258, 4.349], [4.185, 5.619, 0.755], [1.951, 2.95, 9.331]]}}, "structure_relaxed_by_dft": {"cubic_cell_side_angstrom": 10.078, "positions_angstrom": {"Al": [[1.858, 6.831, 4.594], [2.352, 4.374, 2.918], [2.67, 2.481, 5.806], [1.183, 6.499, 9.824], [2.57, 5.394, 7.331], [9.377, 5.202, 3.979], [4.911, 8.412, 4.106], [0.424, 6.882, 2.067], [3.937, 7.898, 6.426], [0.536, 7.861, 7.228]], "N": [[7.095, 2.046, 9.798], [2.274, 2.758, 3.924], [5.373, 9.002, 5.748], [1.055, 5.629, 3.435], [5.694, 9.674, 0.302], [3.35, 9.312, 7.346], [5.912, 0.698, 7.714], [5.662, 1.637, 2.118], [0.138, 0.604, 3.553], [10.005, 9.465, 6.466], [6.754, 6.366, 6.419], [0.891, 1.872, 5.965]], "O": [[4.096, 1.576, 9.683], [4.163, 7.611, 9.643], [0.107, 8.594, 1.841], [3.987, 5.072, 3.053], [9.312, 0.616, 0.662], [9.065, 7.072, 7.511], [2.103, 6.757, 1.209], [1.373, 0.964, 8.454], [8.065, 2.492, 2.218], [1.788, 0.549, 1.276], [9.723, 3.269, 3.908], [2.68, 3.631, 1.273], [0.953, 8.246, 4.347], [4.14, 6.2, 7.002], [7.612, 2.04, 5.032], [6.302, 4.245, 1.223], [2.669, 3.713, 7.039], [5.548, 5.141, 8.888], [1.199, 7.94, 8.83], [3.57, 7.368, 4.679], [8.079, 4.574, 7.925], [4.589, 9.475, 2.781], [2.116, 5.258, 9.004], [7.634, 4.446, 3.834], [4.061, 1.461, 5.826], [9.734, 6.132, 0.539], [7.265, 9.251, 2.438], [8.735, 6.721, 2.979], [6.838, 7.772, 8.817], [5.572, 4.082, 6.36], [8.419, 8.695, 4.624], [1.675, 6.655, 6.412], [9.312, 5.343, 5.679], [6.267, 7.299, 3.733], [8.939, 1.298, 8.014], [9.85, 3.011, 9.791], [6.105, 6.922, 1.011]], "Si": [[7.709, 7.955, 3.322], [0.293, 0.088, 1.812], [0.731, 2.067, 4.298], [4.601, 0.19, 6.674], [8.315, 5.776, 6.837], [0.334, 0.885, 7.211], [9.965, 9.366, 4.72], [8.112, 2.876, 3.778], [6.703, 2.689, 1.318], [5.644, 1.009, 9.367], [8.859, 1.755, 9.666], [5.711, 8.021, 9.938], [5.908, 10.052, 1.956], [5.615, 5.439, 7.311]], "Y": [[2.753, 9.41, 9.435], [7.348, 8.689, 6.9], [7.613, 5.615, 9.985], [7.093, 2.6, 7.07], [3.432, 1.673, 2.191], [5.692, 5.24, 4.36], [4.177, 5.635, 0.764], [1.919, 2.959, 9.338]]}}, "run_times": ["a learned potential's quench at 7 K/ps in LAMMPS, 4 melts to a run, 4 runs (397 to 402 atoms): 3,436 to 3,475 s each on 4 vCPUs (AMD EPYC).", "a learned potential's quench of 6 small cells in LAMMPS (79 atoms): 518 s on 4 vCPUs (AMD EPYC).", "r²SCAN relaxation, 6 runs (79 to 81 atoms): 28 to 93 s each on 16 vCPUs (AMD EPYC, Intel Xeon).", "r²SCAN single point, 6 runs (79 to 81 atoms): 10 to 12 s each on 16 vCPUs (AMD EPYC, Intel Xeon).", "HSE06 single point, 6 runs (79 to 81 atoms): 19 to 25 s each on 16 vCPUs (AMD EPYC, Intel Xeon)."]}